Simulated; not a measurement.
{"material": "Pca2₁ ZrO₂(210) on Pmc2₁ AlGaN₂(100) [wurtzite (11-20)]", "family": "junctions of semiconductors and insulators", "design": {"substrate": "AlGaN2", "film": "ZrO2 Pca2_1", "fit": 1}, "method": "One abrupt interface between two stoichiometric slabs in vacuum, at 0 K, with the film strained to the substrate. Indices are on the axes of each space group's standard setting. Each crystal was relaxed beforehand in r²SCAN+rVV10 in VASP. The learned potential PET-MAD ranked its faces and endings, and with D3 chose the arrangement, and but for magnetic metals and some other magnets set the film's thinning and inner displacements and each slab's far face, which DFT holds as they are. r²SCAN+rVV10 in our DFT code (PAW, 480 eV, dipole correction) relaxed up to 6 Å on each side of the interface, and the same atoms of each slab alone, for up to three pairs of endings. The values are those of the pair with the highest work of separation less the cost of its two cuts, which is the potential's less what the bare slabs gain in DFT. Band edges are those of the unstrained bulk crystals in HSE06, plus any spin–orbit shift from r²SCAN in VASP, lined up by the atoms' potentials in each slab's middle, and followed to the interface along any field there.", "check_against_measurements": {"summary": "The valence offsets were compared with published measurements on 103 pairs, whatever face was measured, and the conduction offsets on 40, many of them derived from measured gaps. They were 0.91 and 0.93 eV off (root mean square). Half of the valence offsets were within 0.38 eV, but 19 missed by over 1 eV, and the worst by 3.9 eV. Sorted afterwards, those with a face that is said to be made neutral by a partly filled plane, or with a warning of a field, did no better than predicting no change, and those with a gap of over 6 eV were about 1.2 eV off. The work and the dipole are unchecked. About a fifth of the library was added after this comparison: most of its magnets, ordered alloys and semimetals, every crystal of over 24 atoms, and those with Pr, Nd or a noble gas.", "properties": {"valence offset": {"bar": "missed, with a mean error in a change of 0.92 eV, against a bar of 0.35 and 1.76 for predicting no change", "least_change_taken_as_resolved": "0.95 eV"}, "conduction offset": {"bar": "missed, with a mean error in a change of 0.70 eV, against a bar of 0.35 and 1.42 for predicting no change", "least_change_taken_as_resolved": "0.95 eV"}}}, "warnings": ["Under this face, AlGaN₂'s ordered cell has planes with unlike shares of Ga and Al, where a random alloy's are alike. So its bare levels and the values belong to this ordering and ending, and needn't be the alloy's.", "AlGaN₂ is a small ordered cell, which stands for a crystal whose mixed atoms are usually disordered. Its gap and band edges may differ from a random one's by a few tenths of an eV.", "Nothing tests how far the two crystals would react in time, or whether this interface could be grown. Other faces, endings or oxygen contents can give very different values."], "substrate": {"formula": "AlGaN2", "space_group": "Pmc2_1", "lattice_lengths_A": [3.141, 5.435, 5.088], "face": "(100)", "cells_in_the_ending": 1, "outer_planes_before_relaxing": "Al₂N₂, Ga₂N₂ at 1.6 Å", "on_the_relaxed_bare_face": "each element's outermost atom lies at a depth of 0.0 Å for N, 0.2 Å for Al and 1.5 Å for Ga", "hse06_gap_eV": 4.39, "r2scan_rvv10_gap_without_spin_orbit_coupling_eV": 3.55, "spin_orbit_coupling_included": true, "bare_ionisation_energy_eV": 6.69, "bare_electron_affinity_eV": 2.3}, "film": {"formula": "ZrO2", "space_group": "Pca2_1", "lattice_lengths_A": [5.272, 5.064, 5.085], "face": "(210)", "cells_in_the_ending": 1, "outer_planes_before_relaxing": "ZrO, ZrO at 0.3 Å, O₃ at 0.7 Å, O₂ at 1.1 Å", "on_the_relaxed_bare_face": "each element's outermost atom lies at a depth of 0.0 Å for O and 0.7 Å for Zr", "note": "The lattice lengths are the unstrained crystal's, and the bare levels the strained film's.", "hse06_gap_eV": 5.5, "r2scan_rvv10_gap_without_spin_orbit_coupling_eV": 4.39, "spin_orbit_coupling_included": true, "bare_ionisation_energy_eV": 7.45, "bare_electron_affinity_eV": 1.95}, "fit": "1 cell of ZrO₂(210) on 2 of AlGaN₂(100), with [001] along [001], in 55.3 Å² and 192 atoms; the film is strained by +0.1% and −4.8% in the plane and +2.2% along its normal", "values": {"valence_offset_eV": -1.28, "conduction_offset_eV": -0.17, "work_of_separation_J_per_m2": 2.13, "shortest_distance_across_A": 1.81, "interface_dipole_eV": -0.51, "alignment": "staggered (type II), with the lower conduction edge in ZrO₂ and the higher valence edge in AlGaN₂"}, "standard_errors": {}, "definitions": {"valence_offset_eV": "The film's valence edge less the substrate's.", "conduction_offset_eV": "The film's conduction edge less the substrate's.", "work_of_separation_J_per_m2": "The energy to part the interface into two relaxed slabs, with the film still strained.", "shortest_distance_across_A": "The shortest distance between an atom of the substrate and one of the film.", "interface_dipole_eV": "How far joining raises the film's levels against the substrate's, from where a common vacuum level puts them."}, "search": ["the learned potential PET-MAD, with D3's dispersion, relaxed 32 placings of 2 pairs of endings, and has a work of separation of 2.20 J/m² for this one", "AlGaN₂ ends, before relaxing and in one cell of its face, in Al₂N₂, Ga₂N₂ at 1.6 Å", "ZrO₂ ends, before relaxing and in one cell of its face, in ZrO, ZrO at 0.3 Å, O₃ at 0.7 Å, O₂ at 1.1 Å", "AlGaN₂'s indices are on its ordered cell's axes, and its (100) is the (11-20) face of its parent wurtzite"], "other_endings": ["in the same DFT with AlGaN₂ ending in Ga₂N₂, Al₂N₂ at 1.6 Å, which ranks 0.46 J/m² behind: valence offset −1.10 eV, conduction offset +0.01 eV, dipole −0.62 eV and work of separation 1.68 J/m², with a bare ionisation energy of 6.97 eV for AlGaN₂ and O–Ga nearest across (its joined cell's furthest atom, of O, moved 0.45 Å)"], "bonding": "shortest distance across 1.81 Å (O–Al, the film's atom first); contacts within 1.17 times their covalent radii and 0.7 Å of both atoms' shortest: O–Al 7.2 per nm² at 1.81–1.94 Å, Zr–N 7.2 per nm² at 2.30–2.74 Å", "structure": {"cell_A": [[5.088, 0.0, 0.0], [0.0, 10.87, 0.0], [0.0, 0.0, 50.4]], "symbols": "Ga Ga N N Al Al N N Ga Ga N N Al Al N N Ga Ga N N Al Al N N Ga Ga N N Al Al N N Ga Ga N N Al Al N N Ga Ga N N Al Al N N Ga Ga N N Al Al N N Ga Ga N N Al Al N N Ga Ga N N Al Al N N Ga Ga N N Al Al N N Ga Ga N N Al Al N N Ga Ga N N Al Al N N O Zr Zr O O O O O O Zr Zr O O Zr Zr O O O O O O Zr Zr O O Zr Zr O O O O O O Zr Zr O O Zr Zr O O O O O O Zr Zr O O Zr Zr O O O O O O Zr Zr O O Zr Zr O O O O O O Zr Zr O O Zr Zr O O O O O O Zr Zr O O Zr Zr O O O O O O Zr Zr O", "substrate_atoms": 96, "positions_from_the_learned_potential_A": [[4.97, 4.7, 6.81], [2.42, 0.74, 6.81], [3.16, 4.48, 6.63], [0.62, 0.95, 6.63], [2.54, 3.6, 8.14], [0.0, 1.84, 8.14], [0.66, 3.59, 8.16], [3.2, 1.85, 8.16], [5.08, 4.53, 9.76], [2.54, 0.91, 9.76], [3.12, 4.48, 9.74], [0.58, 0.95, 9.74], [2.54, 3.62, 11.31], [5.09, 1.82, 11.31], [0.65, 3.58, 11.31], [3.19, 1.85, 11.31], [5.09, 4.52, 12.88], [2.54, 0.92, 12.88], [3.12, 4.49, 12.88], [0.58, 0.94, 12.88], [2.54, 3.62, 14.45], [5.09, 1.82, 14.45], [0.66, 3.58, 14.45], [3.2, 1.85, 14.45], [5.09, 4.52, 16.02], [2.54, 0.92, 16.02], [3.12, 4.49, 16.02], [0.58, 0.94, 16.02], [2.54, 3.62, 17.59], [5.09, 1.82, 17.59], [0.66, 3.58, 17.59], [3.2, 1.85, 17.59], [5.08, 4.53, 19.14], [2.54, 0.91, 19.18], [3.12, 4.48, 19.18], [0.59, 0.95, 19.15], [2.51, 3.59, 20.76], [5.07, 1.82, 20.71], [0.62, 3.59, 20.69], [3.17, 1.81, 20.77], [5.03, 4.58, 22.23], [2.53, 0.85, 22.39], [3.04, 4.45, 22.37], [0.56, 0.96, 22.28], [2.19, 3.45, 23.87], [4.88, 1.97, 23.69], [0.39, 3.69, 23.78], [3.05, 1.83, 23.93], [4.97, 10.13, 6.81], [2.42, 6.17, 6.81], [3.16, 9.92, 6.63], [0.62, 6.38, 6.63], [2.54, 9.03, 8.14], [0.0, 7.27, 8.14], [0.66, 9.02, 8.16], [3.2, 7.28, 8.16], [5.08, 9.96, 9.76], [2.54, 6.34, 9.76], [3.12, 9.92, 9.74], [0.58, 6.39, 9.74], [2.54, 9.05, 11.31], [5.09, 7.25, 11.31], [0.65, 9.02, 11.31], [3.19, 7.29, 11.31], [5.09, 9.95, 12.88], [2.54, 6.35, 12.88], [3.12, 9.93, 12.88], [0.58, 6.38, 12.88], [2.54, 9.05, 14.45], [5.09, 7.25, 14.45], [0.66, 9.02, 14.45], [3.2, 7.29, 14.45], [5.09, 9.95, 16.02], [2.54, 6.35, 16.02], [3.12, 9.93, 16.02], [0.58, 6.38, 16.02], [2.54, 9.05, 17.59], [5.09, 7.25, 17.59], [0.66, 9.02, 17.59], [3.2, 7.29, 17.59], [0.01, 9.97, 19.16], [2.55, 6.34, 19.16], [3.14, 9.92, 19.18], [0.59, 6.37, 19.14], [2.59, 9.04, 20.77], [0.04, 7.28, 20.69], [0.69, 9.04, 20.71], [3.23, 7.28, 20.71], [0.06, 9.98, 22.29], [2.58, 6.3, 22.28], [3.22, 9.85, 22.4], [0.65, 6.42, 22.22], [2.7, 8.75, 23.92], [0.18, 7.39, 23.74], [0.87, 9.13, 23.79], [3.43, 7.07, 23.85], [2.82, 3.65, 43.68], [1.61, 4.95, 42.89], [3.6, 10.43, 43.06], [2.51, 8.98, 43.77], [2.36, 1.1, 42.85], [4.89, 1.26, 42.72], [2.84, 6.48, 42.72], [0.29, 6.6, 42.62], [0.23, 9.7, 42.26], [1.55, 8.12, 42.19], [3.6, 2.66, 42.09], [0.12, 4.0, 41.88], [2.77, 10.03, 41.23], [1.07, 0.56, 41.24], [4.02, 6.14, 41.02], [2.66, 4.44, 41.13], [2.61, 7.65, 40.49], [0.06, 7.82, 40.3], [2.43, 1.97, 40.37], [4.94, 2.08, 40.21], [0.51, 5.46, 39.84], [1.16, 3.6, 39.8], [3.8, 9.2, 39.53], [0.43, 10.38, 39.56], [3.12, 5.96, 38.8], [1.28, 7.03, 38.75], [3.76, 1.82, 38.48], [3.0, 10.85, 38.47], [2.47, 3.45, 38.14], [5.04, 3.54, 38.0], [2.5, 8.51, 37.95], [5.02, 8.6, 37.8], [0.52, 1.21, 37.54], [1.23, 10.22, 37.46], [3.75, 4.97, 37.18], [0.55, 6.01, 37.17], [3.1, 1.76, 36.39], [1.2, 2.81, 36.37], [3.77, 8.43, 36.09], [3.06, 6.57, 36.02], [2.47, 10.04, 35.75], [5.04, 10.13, 35.61], [2.5, 4.24, 35.56], [5.02, 4.33, 35.41], [0.52, 7.8, 35.15], [1.23, 5.94, 35.07], [3.75, 0.7, 34.79], [0.55, 1.74, 34.78], [3.1, 8.36, 34.0], [1.2, 9.4, 33.98], [3.77, 4.16, 33.7], [3.06, 2.3, 33.63], [2.47, 5.77, 33.36], [5.04, 5.86, 33.22], [2.5, 10.83, 33.16], [5.02, 0.05, 33.02], [0.52, 3.52, 32.76], [1.23, 1.66, 32.68], [3.75, 7.29, 32.4], [0.55, 8.33, 32.39], [3.1, 4.08, 31.61], [1.2, 5.12, 31.59], [3.77, 10.75, 31.31], [3.06, 8.89, 31.24], [2.47, 1.49, 30.97], [5.04, 1.58, 30.83], [2.5, 6.56, 30.77], [5.02, 6.61, 30.67], [0.55, 10.14, 30.4], [1.21, 8.26, 30.33], [3.73, 2.99, 29.99], [0.55, 4.03, 29.98], [3.11, 10.7, 29.23], [1.21, 0.86, 29.23], [3.78, 6.48, 28.97], [3.09, 4.62, 28.84], [2.47, 8.12, 28.57], [5.02, 8.21, 28.61], [2.45, 2.32, 28.28], [4.97, 2.27, 28.27], [0.6, 5.91, 28.07], [1.16, 3.96, 27.99], [3.72, 9.6, 27.61], [0.49, 10.69, 27.64], [3.2, 6.41, 26.86], [1.23, 7.47, 26.92], [3.73, 2.22, 26.42], [2.92, 0.35, 26.52], [2.59, 3.83, 25.65], [4.96, 3.96, 26.46], [2.53, 8.88, 25.85], [5.03, 8.86, 26.17], [0.23, 1.36, 25.34], [1.12, 10.46, 25.68], [3.99, 5.39, 25.37], [0.7, 6.44, 25.2]], "relaxed_positions_A": [[4.97, 4.7, 6.81], [2.42, 0.74, 6.81], [3.16, 4.48, 6.63], [0.62, 0.95, 6.63], [2.54, 3.6, 8.14], [0.0, 1.84, 8.14], [0.66, 3.59, 8.16], [3.2, 1.85, 8.16], [5.08, 4.53, 9.76], [2.54, 0.91, 9.76], [3.12, 4.48, 9.74], [0.58, 0.95, 9.74], [2.54, 3.62, 11.31], [5.09, 1.82, 11.31], [0.65, 3.58, 11.31], [3.19, 1.85, 11.31], [5.09, 4.52, 12.88], [2.54, 0.92, 12.88], [3.12, 4.49, 12.88], [0.58, 0.94, 12.88], [2.54, 3.62, 14.45], [5.09, 1.82, 14.45], [0.66, 3.58, 14.45], [3.2, 1.85, 14.45], [5.09, 4.52, 16.02], [2.54, 0.92, 16.02], [3.12, 4.49, 16.02], [0.58, 0.94, 16.02], [2.54, 3.62, 17.59], [5.09, 1.82, 17.59], [0.66, 3.58, 17.59], [3.2, 1.85, 17.59], [5.07, 4.52, 19.15], [2.54, 0.91, 19.18], [3.11, 4.48, 19.19], [0.58, 0.95, 19.16], [2.5, 3.59, 20.76], [5.06, 1.82, 20.72], [0.61, 3.59, 20.7], [3.17, 1.81, 20.78], [5.01, 4.57, 22.24], [2.52, 0.84, 22.4], [3.02, 4.44, 22.39], [0.55, 0.97, 22.3], [2.17, 3.45, 23.88], [4.87, 1.97, 23.7], [0.37, 3.69, 23.8], [3.04, 1.82, 23.96], [4.97, 10.13, 6.81], [2.42, 6.17, 6.81], [3.16, 9.92, 6.63], [0.62, 6.38, 6.63], [2.54, 9.03, 8.14], [0.0, 7.27, 8.14], [0.66, 9.02, 8.16], [3.2, 7.28, 8.16], [5.08, 9.96, 9.76], [2.54, 6.34, 9.76], [3.12, 9.92, 9.74], [0.58, 6.39, 9.74], [2.54, 9.05, 11.31], [5.09, 7.25, 11.31], [0.65, 9.02, 11.31], [3.19, 7.29, 11.31], [5.09, 9.95, 12.88], [2.54, 6.35, 12.88], [3.12, 9.93, 12.88], [0.58, 6.38, 12.88], [2.54, 9.05, 14.45], [5.09, 7.25, 14.45], [0.66, 9.02, 14.45], [3.2, 7.29, 14.45], [5.09, 9.95, 16.02], [2.54, 6.35, 16.02], [3.12, 9.93, 16.02], [0.58, 6.38, 16.02], [2.54, 9.05, 17.59], [5.09, 7.25, 17.59], [0.66, 9.02, 17.59], [3.2, 7.29, 17.59], [0.01, 9.96, 19.16], [2.55, 6.34, 19.16], [3.14, 9.92, 19.18], [0.59, 6.37, 19.14], [2.58, 9.04, 20.77], [0.03, 7.28, 20.69], [0.69, 9.04, 20.71], [3.23, 7.27, 20.72], [0.06, 9.98, 22.29], [2.57, 6.3, 22.28], [3.21, 9.85, 22.41], [0.64, 6.42, 22.23], [2.69, 8.74, 23.92], [0.17, 7.39, 23.75], [0.87, 9.13, 23.8], [3.42, 7.06, 23.87], [2.82, 3.63, 43.69], [1.61, 4.94, 42.89], [3.6, 10.42, 43.06], [2.51, 8.97, 43.78], [2.36, 1.09, 42.85], [4.89, 1.25, 42.72], [2.84, 6.47, 42.73], [0.29, 6.59, 42.62], [0.23, 9.69, 42.27], [1.55, 8.11, 42.2], [3.59, 2.65, 42.1], [0.12, 3.99, 41.89], [2.77, 10.02, 41.23], [1.07, 0.55, 41.25], [4.02, 6.13, 41.03], [2.66, 4.43, 41.13], [2.61, 7.64, 40.49], [0.06, 7.81, 40.31], [2.43, 1.95, 40.38], [4.93, 2.07, 40.22], [0.51, 5.45, 39.84], [1.16, 3.59, 39.8], [3.8, 9.19, 39.54], [0.43, 10.37, 39.57], [3.12, 5.95, 38.81], [1.28, 7.02, 38.75], [3.76, 1.81, 38.49], [3.0, 10.84, 38.48], [2.47, 3.44, 38.15], [5.04, 3.53, 38.01], [2.5, 8.5, 37.95], [5.02, 8.59, 37.81], [0.52, 1.2, 37.54], [1.23, 10.2, 37.47], [3.75, 4.96, 37.19], [0.55, 6.0, 37.17], [3.1, 1.75, 36.39], [1.2, 2.79, 36.38], [3.77, 8.42, 36.1], [3.06, 6.56, 36.02], [2.47, 10.03, 35.76], [5.04, 10.12, 35.62], [2.5, 4.23, 35.56], [5.02, 4.32, 35.42], [0.52, 7.79, 35.15], [1.23, 5.93, 35.08], [3.75, 0.69, 34.8], [0.55, 1.73, 34.78], [3.1, 8.35, 34.0], [1.2, 9.39, 33.98], [3.77, 4.15, 33.71], [3.06, 2.29, 33.63], [2.47, 5.76, 33.37], [5.04, 5.85, 33.23], [2.5, 10.82, 33.17], [5.02, 0.04, 33.03], [0.52, 3.51, 32.76], [1.23, 1.65, 32.69], [3.75, 7.28, 32.41], [0.55, 8.32, 32.39], [3.1, 4.07, 31.61], [1.2, 5.11, 31.59], [3.77, 10.74, 31.32], [3.06, 8.88, 31.24], [2.47, 1.48, 30.98], [5.04, 1.57, 30.84], [2.5, 6.54, 30.78], [5.01, 6.59, 30.68], [0.56, 10.13, 30.42], [1.2, 8.25, 30.33], [3.73, 2.98, 29.99], [0.55, 4.02, 29.99], [3.13, 10.7, 29.24], [1.21, 0.84, 29.23], [3.78, 6.48, 28.97], [3.09, 4.61, 28.84], [2.46, 8.12, 28.57], [5.01, 8.21, 28.62], [2.45, 2.31, 28.29], [4.97, 2.26, 28.27], [0.61, 5.91, 28.08], [1.16, 3.96, 27.99], [3.73, 9.59, 27.61], [0.51, 10.67, 27.65], [3.21, 6.41, 26.86], [1.22, 7.47, 26.92], [3.72, 2.22, 26.42], [2.93, 0.35, 26.53], [2.57, 3.84, 25.66], [4.95, 3.97, 26.47], [2.52, 8.87, 25.85], [5.02, 8.86, 26.17], [0.22, 1.36, 25.34], [1.13, 10.46, 25.67], [3.98, 5.39, 25.36], [0.69, 6.44, 25.2]], "largest_force_eV_per_A": 0.018}, "notes_on_the_results": {"warnings": ["In the slab of ZrO₂, the elements' potentials have shifted from the bulk's by amounts that differ by 0.29 eV, and their mean places its edges."]}, "run_times": ["structure search with the learned potential PET-MAD and D3 (192 atoms): 583 s on 16 vCPUs (AMD EPYC).", "r²SCAN+rVV10 potentials and edges of a bulk crystal in our DFT code, 2 runs (8 to 12 atoms): 5 to 8 s each on 16 vCPUs (AMD EPYC, Intel Xeon).", "HSE06 band edges of a bulk crystal in our DFT code, 2 runs (8 to 12 atoms): 7 to 8 s each on 16 vCPUs (AMD EPYC).", "r²SCAN+rVV10 relaxation of a slab in our DFT code, 5 runs (96 to 192 atoms): 50 to 574 s each on 16 vCPUs (AMD EPYC, Intel Xeon).", "r²SCAN+rVV10 single point of a slab in our DFT code, 5 runs (96 to 192 atoms): 22 to 133 s each on 16 vCPUs (AMD EPYC)."]}